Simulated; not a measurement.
{"property": "how strain changes a point defect's energies", "host": "monoclinic HfO2", "formula": "HfO2", "defect": "La on a site of Hf paired with Sn on a site of Hf", "symbol": "La_Hf–Sn_Hf", "method": "Plane-wave PAW DFT, in a supercell of 144 sites with one k-point away from Γ, Gaussian smearing of 0.01 eV and no symmetry, at 0 K and without vibrations, dispersion or spin–orbit coupling. Each charge starts from its own lowest site, structure and spin, which a search of many sites, rebonded shapes and random moves had found in r²SCAN and HSE06, without strain and with an older build. HSE06 relaxed the atoms to 0.005 eV/Å without strain, and to 0.01 at each strain of the series. DD-r²SCAN and r²SCAN each moved the atoms again, without strain. Each method has its own lattice and elastic constants, and its cutoff's middle is 510 eV in HSE06, 570 eV in DD-r²SCAN and 570 eV in r²SCAN. DD-r²SCAN is a dielectric-dependent global hybrid on r²SCAN, whose 22.0% of exact exchange is the inverse of r²SCAN's optical permittivity. Each relaxed cell was searched for lower electronic states, with an open shell's net spin held. A strained one starts from the unstrained structure and magnetic order, so another form may come lower under strain. Dipoles come from the stress less the perfect supercell's, averaged over the defect's own symmetry. Charged formation energies have Kumagai and Oba's correction, with r²SCAN's static permittivity and its slope in the strain. Their dipoles take the band edge's own slope, in place of the program's estimated offset.", "known_error": "Against measurements, and as a share of their mean size, HSE06 missed the volumes of 12 dopants in Si, Ge, GaAs and diamond by 20% on average, the pressure shifts of 16 levels in Si, Ge, GaAs and InP by 19%, and the traceless dipoles of 6 defects in Si and diamond by 26%, with every clear sign right. Most of those levels' shifts are largely the band's own. No other host was checked, and so no oxide or nitride.", "definitions": "Strain and stress are positive in tension. The conventional cell's a lies along x and its b in the plane of x and y, and tensors are listed as xx, yy, zz, yz, xz and xy. The elastic dipole is minus the formation energy's slope in the strain, with the atoms' chemical potentials fixed. The relaxation volume is that energy's slope in the pressure, where 1 Å³ is 6.24 meV/GPa. It's the crystal's change of volume at a fixed number of sites. An atom's listed neighbours are only its nearest, and may leave out bonds that are over about a tenth longer. A charged defect's values depend on where its electrons go, and have the Fermi level tied to the valence band's top unless they name the conduction band. Where a strain splits either edge, dipoles and slopes take its mean, while the series takes the highest valence state and the lowest conduction one. Under biaxial strain the crystal is a film on the named plane with a free face, and under uniaxial stress a bar along the named direction with free sides, both by linear elasticity. The values hold only for the printed form and its copies under the host's symmetry. Any form on an unlike site or along an unlike bond wasn't strained, though it can lie close in energy and have slopes of the other sign.", "notes": ["At the charge -3: In the search this pair lay above its separated parts at every Fermi level, so it isn't bound, and would last only while they can't move.", "By the search it can also take the charge +1 and +2, at which it wasn't strained.", "All the methods share a supercell and k-point that needn't have the host's symmetry. Where an unpaired electron has nearly equal orbitals to choose from, that can pick one or turn the dipole."], "host_crystal": {"space_group": "P2_1/c", "a_b_c_Å": {"HSE06": [5.127, 5.174, 5.302], "DD-r²SCAN": [5.102, 5.164, 5.274], "r²SCAN": [5.113, 5.182, 5.295]}, "β_in_HSE06_degrees": 99.6, "volume_per_atom_Å3": {"HSE06": 11.56, "DD-r²SCAN": 11.42, "r²SCAN": 11.53}, "bulk_modulus_GPa": {"HSE06": 209, "DD-r²SCAN": 202, "r²SCAN": 195}, "elastic_constants_in_HSE06_GPa": {"C11": 358, "C12": 180, "C13": 107, "C15": 45, "C22": 421, "C23": 174, "C25": -9, "C33": 305, "C35": 2, "C44": 97, "C46": -11, "C55": 101, "C66": 141}, "band_gap_eV": {"HSE06": 5.72, "DD-r²SCAN": 6.59, "r²SCAN": 4.59}, "gap_under_pressure_meV_per_GPa": {"HSE06": 0.4, "DD-r²SCAN": 7.8, "r²SCAN": 5.4}, "dipole_to_add_per_unit_charge_for_the_conduction_band_in_HSE06_eV": [0.9, 1.7, -2.1, 0.0, -2.7, 0.0]}, "states": [{"charge": 0, "net_spin_μB": 1, "structure_in_HSE06": {"point_group_within_0.04_Å": "1", "in_words": "One La has 7 O at 2.23 to 2.48 Å, and lies 0.26 Å from a site of Hf, which in the perfect crystal has 7 neighbours at a mean 2.15 Å. One Sn has 6 O at 2.00 to 2.13 Å, and lies 0.27 Å from a site of Hf, which in the perfect crystal has 7 neighbours at a mean 2.15 Å. The host's other largest moves are O by 0.62 Å and O by 0.33 Å. The largest moments, in μB, are 0.55 on O and 0.35 on O.", "nearest_atoms_Å": ["La -1.37 1.31 0.27", "Sn 1.36 -1.31 -0.28", "O 0.76 0.27 0.78", "O -0.45 -2.17 -0.39", "O 2.45 -2.71 -1.33", "O 2.05 -2.47 1.28", "O 0.51 -0.39 -1.94", "O 2.91 -0.06 -1.03", "O -0.32 3.15 -0.43", "O -2.35 -0.15 -1.22", "O -0.71 2.14 2.39", "O -2.74 -0.20 1.58", "O -2.71 2.56 -1.39", "O -3.16 2.61 1.39", "O 2.66 0.10 1.76"]}, "Bader_charges_and_volumes_in_HSE06": "La +2.20 e and 16.7 Å³; Sn +2.62 e and 9.6 Å³; the perfect host's Hf +2.77 e and 9.8 Å³; the perfect host's O -1.39 e and 12.5 Å³", "elastic_dipole_eV": {"HSE06": [19.1, 21.6, 21.3, 0.5, 4.0, 6.5], "DD-r²SCAN": [19.2, 22.5, 20.6, 0.2, 4.7, 6.7], "r²SCAN": [19.3, 22.0, 20.0, 0.5, 4.8, 6.3]}, "relaxation_volume_Å3": {"HSE06": 15.2, "DD-r²SCAN": 15.1, "r²SCAN": 15.4}, "slopes_of_the_formation_energy": {"meV_per_%_of_biaxial_strain": {"(0 0 1)": {"HSE06": -197, "DD-r²SCAN": -206, "r²SCAN": -207}}, "meV_per_%_of_strain_under_uniaxial_stress": {"[1 0 0]": {"HSE06": -61, "DD-r²SCAN": -63, "r²SCAN": -64}}}}, {"charge": -1, "net_spin_μB": 0, "structure_in_HSE06": {"point_group_within_0.1_Å": "1", "in_words": "One La has 7 O at 2.25 to 2.46 Å, and lies 0.17 Å from a site of Hf, which in the perfect crystal has 7 neighbours at a mean 2.15 Å. One Sn has 6 O at 1.97 to 2.13 Å, and lies 0.18 Å from a site of Hf, which in the perfect crystal has 7 neighbours at a mean 2.15 Å. The host's other largest moves are O by 0.36 Å and O by 0.34 Å.", "nearest_atoms_Å": ["La -1.39 1.30 0.24", "Sn 1.39 -1.30 -0.25", "O 0.54 0.20 0.70", "O -0.37 -2.28 -0.46", "O 2.08 -2.55 1.25", "O 2.48 -2.73 -1.35", "O 0.59 -0.48 -2.02", "O 2.95 -0.11 -1.06", "O -0.28 3.12 -0.47", "O -2.30 -0.21 -1.27", "O -0.66 2.10 2.35", "O -2.73 -0.26 1.56", "O -3.15 2.59 1.37", "O -2.69 2.53 -1.45", "O 2.78 0.01 1.71"]}, "Bader_charges_and_volumes_in_HSE06": "La +2.18 e and 16.4 Å³; Sn +2.62 e and 9.7 Å³", "elastic_dipole_eV": {"HSE06": [25.2, 18.3, 18.9, 0.3, 5.7, 5.9], "DD-r²SCAN": [26.0, 19.1, 19.3, 0.3, 6.3, 6.0], "r²SCAN": [25.6, 19.1, 18.7, 0.3, 6.1, 5.6]}, "relaxation_volume_Å3": {"HSE06": 15.6, "DD-r²SCAN": 16.3, "r²SCAN": 16.5}, "relaxation_volume_with_the_Fermi_level_at_the_conduction_band_Å3": {"HSE06": 15.5, "DD-r²SCAN": 15.1, "r²SCAN": 15.7}, "slopes_of_the_formation_energy": {"meV_per_%_of_biaxial_strain": {"(0 0 1)": {"HSE06": -242, "DD-r²SCAN": -248, "r²SCAN": -250}}, "meV_per_%_of_strain_under_uniaxial_stress": {"[1 0 0]": {"HSE06": -130, "DD-r²SCAN": -138, "r²SCAN": -133}}}}, {"charge": -3, "net_spin_μB": 0, "structure_in_HSE06": {"point_group_within_0.1_Å": "1", "in_words": "One La has 7 O at 2.25 to 2.47 Å, and lies on a site of Hf, which in the perfect crystal has 7 neighbours at a mean 2.15 Å. One Sn has 3 O at 2.13 to 2.24 Å and 2 O at 2.51 to 2.55 Å, and lies on a site of Hf, which in the perfect crystal has 7 neighbours at a mean 2.15 Å. The host's other largest moves are O by 0.44 Å, O by 0.37 Å and O by 0.34 Å.", "nearest_atoms_Å": ["La 1.14 -1.26 0.21", "Sn -1.14 1.26 -0.22", "O -3.00 0.25 -0.51", "O -2.26 2.92 0.56", "O 2.42 0.41 -0.58", "O -1.85 2.02 -2.20", "O 3.08 -2.40 0.60", "O -0.39 -0.24 1.65", "O 0.40 -2.93 -1.29", "O 0.17 -0.32 -1.74", "O 2.10 -0.48 2.29", "O -0.08 -2.98 1.51", "O 0.73 2.60 -1.38"]}, "Bader_charges_and_volumes_in_HSE06": "La +2.18 e and 16.3 Å³; Sn +1.53 e and 15.9 Å³", "elastic_dipole_eV": {"HSE06": [47.6, 35.9, 40.0, -0.3, 0.3, 3.8], "DD-r²SCAN": [50.0, 37.0, 43.9, -0.4, 0.3, 4.1], "r²SCAN": [47.6, 35.7, 40.8, -0.3, 0.7, 3.7]}, "relaxation_volume_Å3": {"HSE06": 32.7, "DD-r²SCAN": 36.5, "r²SCAN": 35.5}, "relaxation_volume_with_the_Fermi_level_at_the_conduction_band_Å3": {"HSE06": 32.5, "DD-r²SCAN": 32.8, "r²SCAN": 32.9}, "slopes_of_the_formation_energy": {"meV_per_%_of_biaxial_strain": {"(0 0 1)": {"HSE06": -467, "DD-r²SCAN": -450, "r²SCAN": -442}}, "meV_per_%_of_strain_under_uniaxial_stress": {"[1 0 0]": {"HSE06": -286, "DD-r²SCAN": -319, "r²SCAN": -296}}}}], "levels": [{"transition": "(0/-1)", "above_the_valence_band_eV": {"HSE06": 0.99, "DD-r²SCAN": 1.46, "r²SCAN": 0.4}, "growth_of_its_distance_from_the_valence_band_meV_per_GPa": {"HSE06": 3, "DD-r²SCAN": 8, "r²SCAN": 7}, "growth_of_its_distance_from_the_conduction_band_meV_per_GPa": {"HSE06": -2, "DD-r²SCAN": 0, "r²SCAN": -2}}, {"transition": "(-1/-3)", "notes": ["These charges' lowest forms are different centres, on unlike sites, along unlike axes or with their parts exchanged. So this level and its shifts hold only if the defect can move from one to the other."], "above_the_valence_band_eV": {"HSE06": 4.71, "DD-r²SCAN": 5.4, "r²SCAN": 3.99}, "growth_of_its_distance_from_the_valence_band_meV_per_GPa": {"HSE06": 53, "DD-r²SCAN": 63, "r²SCAN": 59}, "growth_of_its_distance_from_the_conduction_band_meV_per_GPa": {"HSE06": -53, "DD-r²SCAN": -55, "r²SCAN": -54}}], "agreement_of_the_methods": "Each of the defect's volumes and slopes has 3 methods. Of the 14 that aren't close to zero, they agree on every sign, and their range is a median 5% of the largest size. They agree on the order of the charges' volumes.", "series_in_HSE06": {"hydrostatic_pressure": {"volume_change_%": [-1.5, 0.0, 1.5], "pressure_GPa": [3.05, 0.0, -3.16], "band_gap_eV": [5.732, 5.718, 5.723], "charge_0": {"change_in_formation_energy_meV": [284, 0, -305], "mean_distance_from_La_to_its_7_nearest_O_Å": [2.374, 2.385, 2.396], "mean_distance_from_Sn_to_its_6_nearest_O_Å": [2.049, 2.055, 2.061]}, "charge_-1": {"change_in_formation_energy_meV": [304, 0, -305], "mean_distance_from_La_to_its_7_nearest_O_Å": [2.355, 2.365, 2.377], "mean_distance_from_Sn_to_its_6_nearest_O_Å": [2.063, 2.067, 2.073]}, "charge_-3": {"change_in_formation_energy_meV": [656, 0, -636], "mean_distance_from_La_to_its_7_nearest_O_Å": [2.345, 2.356, 2.369], "mean_distance_from_Sn_to_its_3_nearest_O_Å": [2.176, 2.171, 2.17]}, "(0/-1)_above_the_valence_band_eV": [1.008, 0.988, 0.988], "(-1/-3)_between_different_centres_above_the_valence_band_eV": [4.89, 4.714, 4.548]}, "biaxial_strain_on_(0 0 1)": {"strain_%": [-2.0, -1.0, 0.0, 1.0, 2.0], "stress_GPa": [-8.91, -4.41, 0.0, 4.24, 8.28], "volume_change_per_unit_strain": 1.08, "band_gap_eV": [5.882, 5.782, 5.718, 5.67, 5.63], "rise_of_the_valence_top_beyond_its_mean_slope_meV": [-37, -8, 0, -7, -28], "charge_0": {"change_in_formation_energy_meV": [373, 193, 0, -201, -410], "mean_distance_from_La_to_its_7_nearest_O_Å": [2.368, 2.376, 2.385, 2.394, 2.403], "mean_distance_from_Sn_to_its_6_nearest_O_Å": [2.038, 2.046, 2.055, 2.062, 2.07]}, "charge_-1": {"change_in_formation_energy_meV": [486, 244, 0, -238, -469], "mean_distance_from_La_to_its_7_nearest_O_Å": [2.35, 2.357, 2.365, 2.374, 2.384], "mean_distance_from_Sn_to_its_6_nearest_O_Å": [2.05, 2.058, 2.067, 2.076, 2.084]}, "charge_-3": {"change_in_formation_energy_meV": [887, 458, 0, -469, -938], "mean_distance_from_La_to_its_7_nearest_O_Å": [2.349, 2.352, 2.356, 2.362, 2.368], "mean_distance_from_Sn_to_its_3_nearest_O_Å": [2.129, 2.15, 2.171, 2.189, 2.205]}, "(0/-1)_above_the_valence_band_eV": [1.102, 1.039, 0.988, 0.951, 0.929], "(-1/-3)_between_different_centres_above_the_valence_band_eV": [4.914, 4.821, 4.714, 4.599, 4.48]}, "uniaxial_stress_along_[1 0 0]": {"strain_%": [-1.0, 0.0, 1.0], "stress_GPa": [-2.48, 0.0, 2.59], "volume_change_per_unit_strain": 0.49, "band_gap_eV": [5.737, 5.718, 5.7], "charge_0": {"change_in_formation_energy_meV": [56, 0, -67], "mean_distance_from_La_to_its_7_nearest_O_Å": [2.381, 2.385, 2.389], "mean_distance_from_Sn_to_its_6_nearest_O_Å": [2.053, 2.055, 2.056]}, "charge_-1": {"change_in_formation_energy_meV": [126, 0, -133], "mean_distance_from_La_to_its_7_nearest_O_Å": [2.362, 2.365, 2.368], "mean_distance_from_Sn_to_its_6_nearest_O_Å": [2.066, 2.067, 2.068]}, "charge_-3": {"change_in_formation_energy_meV": [285, 0, -296], "mean_distance_from_La_to_its_7_nearest_O_Å": [2.354, 2.356, 2.358], "mean_distance_from_Sn_to_its_3_nearest_O_Å": [2.173, 2.171, 2.169]}, "(0/-1)_above_the_valence_band_eV": [1.059, 0.988, 0.922], "(-1/-3)_between_different_centres_above_the_valence_band_eV": [4.794, 4.714, 4.632]}}, "run_times": ["HSE06 relaxation and search for lower states of the perfect supercell, in the DFT code (144 atoms): 42 s on one H200.", "HSE06 relaxation and search for lower states, in the DFT code, 3 runs (144 atoms): 43 to 47 s each on one H100.", "HSE06 relaxations and searches for lower states under strain of the perfect supercell, in the DFT code, 2 runs (144 atoms): 76 to 92 s each on one H200.", "HSE06 relaxations and searches for lower states under strain of the perfect supercell, in the DFT code (144 atoms): 138 s on one H100.", "HSE06 relaxations and searches for lower states under strain, in the DFT code, 3 runs (144 atoms): 280 to 357 s each on one H100.", "DD-r²SCAN relaxation and search for lower states of the perfect supercell, in the DFT code (144 atoms): 56 s on one H200.", "DD-r²SCAN relaxation and search for lower states, in the DFT code, 3 runs (144 atoms): 65 to 68 s each on one H100.", "r²SCAN relaxation and search for lower states of the perfect supercell, in the DFT code (144 atoms): 178 s on 16 vCPUs (AMD EPYC).", "r²SCAN relaxation and search for lower states, in the DFT code, 3 runs (144 atoms): 298 to 423 s each on 16 vCPUs (AMD EPYC 9755)."]}